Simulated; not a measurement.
{"material": "F-43m BN(111)B on R-3m KLaS₂(0001)", "family": "junctions of semiconductors and insulators", "design": {"substrate": "KLaS2", "film": "BN F-43m", "fit": 1}, "method": "One abrupt interface between two stoichiometric slabs in vacuum, at 0 K, with the film strained to the substrate. Indices are on the axes of each space group's standard setting. Each crystal was relaxed beforehand in r²SCAN+rVV10 in VASP. The learned potential PET-MAD ranked its faces and endings, and with D3 chose the arrangement, and but for magnetic metals and some other magnets set the film's thinning and inner displacements and each slab's far face, which DFT holds as they are. r²SCAN+rVV10 in our DFT code (PAW, 480 eV, dipole correction) relaxed up to 6 Å on each side of the interface, and the same atoms of each slab alone, for up to three pairs of endings. The values are those of the pair with the highest work of separation less the cost of its two cuts, which is the potential's less what the bare slabs gain in DFT. Band edges are those of the unstrained bulk crystals in HSE06, plus any spin–orbit shift from r²SCAN in VASP, lined up by the atoms' potentials in each slab's middle, and followed to the interface along any field there.", "check_against_measurements": {"summary": "The valence offsets were compared with published measurements on 103 pairs, whatever face was measured, and the conduction offsets on 40, many of them derived from measured gaps. They were 0.91 and 0.93 eV off (root mean square). Half of the valence offsets were within 0.38 eV, but 19 missed by over 1 eV, and the worst by 3.9 eV. Sorted afterwards, those with a face that is said to be made neutral by a partly filled plane, or with a warning of a field, did no better than predicting no change, and those with a gap of over 6 eV were about 1.2 eV off. The work and the dipole are unchecked. About a fifth of the library was added after this comparison: most of its magnets, ordered alloys and semimetals, every crystal of over 24 atoms, and those with Pr, Nd or a noble gas.", "properties": {"valence offset": {"bar": "missed, with a mean error in a change of 0.92 eV, against a bar of 0.35 and 1.76 for predicting no change", "least_change_taken_as_resolved": "0.95 eV"}, "conduction offset": {"bar": "missed, with a mean error in a change of 0.70 eV, against a bar of 0.35 and 1.42 for predicting no change", "least_change_taken_as_resolved": "0.95 eV"}}}, "known_limit": "Our DFT code often warns that a k-mesh, which is shifted off Γ, lacks the crystal's symmetry. For 107 bulk crystals with that warning, the HSE06 gaps were within 0.1 eV of VASP's. Its effect on the slabs is untested.", "warnings": ["Nothing tests how far the two crystals would react in time, or whether this interface could be grown. Other faces, endings or oxygen contents can give very different values."], "caution": "Some of these results are doubtful; see the notes after them.", "substrate": {"formula": "KLaS2", "space_group": "R-3m", "lattice_lengths_A": [4.272, 4.272, 21.785], "face": "(0001)", "cells_in_the_ending": 2, "outer_planes_before_relaxing": "K, S₂ at 2.1 Å", "on_the_relaxed_bare_face": "each element's outermost atom lies at a depth of 0.0 Å for K, 1.7 Å for S and 3.2 Å for La", "hse06_gap_eV": 3.45, "r2scan_rvv10_gap_without_spin_orbit_coupling_eV": 2.95, "spin_orbit_coupling_included": true, "bare_ionisation_energy_eV": 3.09, "bare_electron_affinity_eV": -0.36}, "film": {"formula": "BN", "space_group": "F-43m", "lattice_lengths_A": [3.611, 3.611, 3.611], "face": "(111)B", "cells_in_the_ending": 4, "outer_planes_before_relaxing": "B, N₄ at 1.6 Å, B₄ at 2.1 Å", "on_the_relaxed_bare_face": "each element's outermost atom lies at a depth of 0.0 Å for B and 0.7 Å for N", "note": "The lattice lengths are the unstrained crystal's, and the bare levels the strained film's.", "hse06_gap_eV": 5.79, "r2scan_rvv10_gap_without_spin_orbit_coupling_eV": 4.96, "spin_orbit_coupling_included": false, "bare_ionisation_energy_eV": 5.85, "bare_electron_affinity_eV": 0.06}, "fit": "12 cells of BN(111)B on 4 of KLaS₂(0001), with [11-2] along [1-210], in 63.2 Å² and 264 atoms; the film is strained by −3.4% and −3.4% in the plane and +0.3% along its normal", "values": {"valence_offset_eV": 1.22, "conduction_offset_eV": 3.57, "work_of_separation_J_per_m2": 0.61, "shortest_distance_across_A": 1.99, "interface_dipole_eV": 3.98, "alignment": "staggered (type II), with the lower conduction edge in KLaS₂ and the higher valence edge in BN"}, "standard_errors": {"valence_offset_eV": 0.13, "conduction_offset_eV": 0.13, "interface_dipole_eV": 0.13}, "definitions": {"valence_offset_eV": "The film's valence edge less the substrate's.", "conduction_offset_eV": "The film's conduction edge less the substrate's.", "work_of_separation_J_per_m2": "The energy to part the interface into two relaxed slabs, with the film still strained.", "shortest_distance_across_A": "The shortest distance between an atom of the substrate and one of the film.", "interface_dipole_eV": "How far joining raises the film's levels against the substrate's, from where a common vacuum level puts them.", "standard_errors": "Rough allowances for tied endings, a field in a slab, charge in r²SCAN's bands or a semimetal's gap on the k-mesh. They aren't statistical, and leave out the method's own error."}, "search": ["the learned potential PET-MAD, with D3's dispersion, relaxed 32 placings of 2 pairs of endings, and has a work of separation of 0.55 J/m² for this one", "KLaS₂(0001) is made neutral by a partly filled outer plane, and ends, before relaxing and in 2 cells of its face, in K, S₂ at 2.1 Å", "BN(111)B is made neutral by a partly filled outer plane, and ends, before relaxing and in 4 cells of its face, in B, N₄ at 1.6 Å, B₄ at 2.1 Å"], "other_endings": ["in the same DFT with BN ending in N₃, B₄ at 0.5 Å, N₄ at 2.1 Å, B₄ at 2.6 Å, which ranks 0.34 J/m² behind: valence offset −1.66 eV, conduction offset +0.68 eV, dipole +4.19 eV and work of separation 0.58 J/m², with a bare ionisation energy of 8.94 eV for BN and N–K nearest across (its joined cell's furthest atom, of B, moved 0.26 Å; less sure, for a field in a slab, next to no gap in the joined cell and states deep in a bare slab's gap)"], "bonding": "shortest distance across 1.99 Å (B–S, the film's atom first); contacts within 1.17 times their covalent radii and 0.7 Å of both atoms' shortest: B–S 1.6 per nm² at 1.99 Å, N–K 9.5 per nm² at 2.62–2.93 Å, B–K 6.3 per nm² at 2.81–2.87 Å", "structure": {"cell_A": [[-8.544, 0.0, 0.0], [4.272, -7.399, 0.0], [0.0, 0.0, 53.76]], "symbols": "K S S La La S S K K S S La La S S K K S S La La S S K K S S La La S S K K S S La La S S K K S S La La S S K B B B N N N N B B B B N N N N B B B B N N N N B B B B N N N N B B B B N N N N B B B B N N N N B B B B N N N N B B B B N N N N B B B B N N N N B B B B N N N N B B B B N N N N B B B B N N N N B B B B N N N N B B B B N N N N B B B B N N N N B B B B N N N N B B B B N N N N B B B B N N N N B B B B N N N N B B B B N N N N B B B B N N N N B B B B N N N N B B B B N N N N B B B B N N N N B B B B N N N N B B B B N N N N B B B B N N N N B", "substrate_atoms": 48, "positions_from_the_learned_potential_A": [[-2.17, -3.72, 6.62], [-4.25, -4.92, 8.43], [-2.17, -1.25, 8.35], [0.02, -2.46, 9.88], [-4.29, -2.48, 9.98], [-2.11, -3.68, 11.47], [-0.03, -0.02, 11.47], [-2.14, -1.23, 13.52], [-4.27, -4.93, 13.52], [-4.27, -2.47, 15.62], [0.0, -2.47, 15.62], [0.0, -0.0, 17.15], [-2.14, -3.7, 17.15], [-2.14, -1.23, 18.69], [-4.27, -4.93, 18.69], [0.0, -2.47, 20.78], [-4.27, -2.47, 20.78], [-2.2, -3.73, 22.79], [-0.02, -0.02, 22.8], [-4.33, -4.99, 24.4], [-2.16, -1.26, 24.31], [-0.07, -2.53, 25.79], [-4.32, -2.51, 25.99], [-2.17, -3.76, 27.61], [-4.31, -0.02, 6.62], [-6.38, -1.22, 8.43], [-0.04, -4.95, 8.35], [2.15, -6.16, 9.88], [-2.16, -6.18, 9.98], [0.03, -7.38, 11.47], [2.11, -3.72, 11.47], [0.0, -4.93, 13.52], [-6.41, -1.23, 13.52], [-2.14, -6.17, 15.62], [2.14, -6.17, 15.62], [2.14, -3.7, 17.15], [-4.27, -0.0, 17.15], [0.0, -4.93, 18.69], [-6.41, -1.23, 18.69], [2.14, -6.17, 20.78], [-2.14, -6.17, 20.78], [-4.33, -0.06, 22.79], [2.14, -3.71, 22.8], [-6.48, -1.29, 24.42], [-0.03, -4.96, 24.29], [2.07, -6.21, 25.76], [-2.15, -6.2, 25.84], [-4.23, -0.01, 27.61], [-0.88, -3.87, 47.14], [-0.88, -6.26, 47.14], [1.2, -5.06, 47.14], [0.52, -6.28, 46.93], [0.52, -3.85, 46.94], [-1.59, -0.13, 46.93], [2.66, -5.07, 47.02], [0.53, -3.82, 45.37], [0.53, -6.31, 45.37], [2.66, -5.06, 45.25], [-1.62, -0.13, 45.37], [1.95, -6.3, 44.82], [1.95, -3.83, 44.82], [-0.19, -5.06, 44.81], [-0.18, -2.6, 44.82], [1.95, -3.83, 43.25], [1.95, -6.3, 43.25], [-0.19, -2.6, 43.25], [-0.19, -5.06, 43.25], [-0.9, -3.83, 42.72], [-0.9, -6.3, 42.72], [1.24, -5.06, 42.72], [-3.03, -0.13, 42.72], [-0.9, -6.3, 41.16], [-0.9, -3.83, 41.16], [-3.03, -0.13, 41.16], [1.24, -5.06, 41.16], [0.53, -3.83, 40.63], [0.53, -6.3, 40.63], [2.66, -5.06, 40.63], [-1.61, -0.13, 40.63], [0.53, -6.3, 39.07], [0.53, -3.83, 39.07], [-1.61, -0.13, 39.07], [2.66, -5.06, 39.07], [1.95, -3.83, 38.54], [1.95, -6.3, 38.54], [-0.19, -2.6, 38.54], [-0.19, -5.06, 38.54], [1.95, -6.3, 36.97], [1.95, -3.83, 36.97], [-0.19, -5.06, 36.97], [-0.19, -2.6, 36.97], [-0.9, -6.3, 36.45], [-0.9, -3.83, 36.45], [-3.03, -0.13, 36.45], [1.24, -5.06, 36.45], [-0.9, -3.83, 34.88], [-0.9, -1.36, 34.88], [1.24, -5.06, 34.88], [1.24, -2.6, 34.88], [0.53, -6.3, 34.35], [0.53, -3.83, 34.35], [-1.61, -0.13, 34.35], [2.66, -5.06, 34.35], [0.55, -3.8, 32.81], [0.55, -6.32, 32.81], [2.66, -5.06, 32.76], [-1.64, -0.12, 32.81], [1.95, -6.29, 32.24], [1.95, -3.83, 32.24], [-0.18, -5.06, 32.38], [-0.19, -2.6, 32.24], [1.92, -3.78, 30.53], [1.93, -6.34, 30.54], [-0.14, -2.59, 30.53], [-0.19, -5.07, 30.98], [-0.87, -3.88, 30.13], [-0.87, -1.3, 30.11], [1.17, -5.06, 30.12], [1.24, -2.6, 30.11], [-0.16, -5.05, 29.41], [3.39, -6.34, 47.14], [-0.88, -1.33, 47.14], [-7.35, -0.13, 47.14], [0.52, -1.35, 46.93], [-3.76, -6.31, 46.94], [-5.86, -2.6, 46.93], [-5.88, -0.13, 47.02], [-3.74, -6.29, 45.37], [0.53, -1.37, 45.37], [-5.88, -0.13, 45.25], [-5.89, -2.6, 45.37], [-6.6, -1.37, 44.82], [-2.32, -6.3, 44.82], [-0.19, -0.13, 44.81], [-4.46, -5.06, 44.82], [-2.32, -6.3, 43.25], [-6.59, -1.36, 43.25], [-4.46, -5.06, 43.25], [-0.19, -0.13, 43.25], [3.37, -6.3, 42.72], [-0.9, -1.36, 42.72], [-7.31, -0.13, 42.72], [1.24, -2.6, 42.72], [-0.9, -1.36, 41.16], [3.37, -6.3, 41.16], [1.24, -2.6, 41.16], [-7.31, -0.13, 41.16], [-3.75, -6.3, 40.63], [0.53, -1.36, 40.63], [-5.88, -0.13, 40.63], [-5.88, -2.6, 40.63], [0.53, -1.36, 39.07], [-3.75, -6.3, 39.07], [-5.88, -2.6, 39.07], [-5.88, -0.13, 39.07], [-2.32, -6.3, 38.54], [-6.59, -1.36, 38.54], [-4.46, -5.06, 38.54], [-0.19, -0.13, 38.54], [-6.59, -1.36, 36.97], [-2.32, -6.3, 36.97], [-0.19, -0.13, 36.97], [-4.46, -5.06, 36.97], [-0.9, -1.36, 36.45], [3.37, -6.3, 36.45], [1.24, -2.6, 36.45], [-7.31, -0.13, 36.45], [3.37, -6.3, 34.88], [-5.17, -3.83, 34.88], [-7.31, -0.13, 34.88], [-3.03, -5.06, 34.88], [0.53, -1.36, 34.35], [-3.75, -6.3, 34.35], [-5.88, -2.6, 34.35], [-5.88, -0.13, 34.35], [-3.73, -6.27, 32.8], [0.54, -1.39, 32.8], [-5.89, -0.13, 32.77], [-5.91, -2.59, 32.8], [-6.59, -1.36, 32.24], [-2.32, -6.3, 32.23], [-0.19, -0.13, 32.37], [-4.46, -5.06, 32.23], [-2.35, -6.25, 30.53], [-6.63, -1.4, 30.52], [-4.41, -5.07, 30.54], [-0.18, -0.13, 30.96], [3.41, -6.36, 30.11], [-5.14, -3.77, 30.11], [-7.37, -0.13, 30.1], [-3.03, -5.06, 30.11], [-0.19, -0.13, 29.38], [-5.15, -1.4, 47.14], [-5.15, -3.79, 47.14], [-3.08, -2.6, 47.14], [-3.76, -3.81, 46.93], [-3.76, -1.38, 46.94], [-1.59, -5.07, 46.93], [-1.61, -2.6, 47.02], [-3.74, -1.36, 45.37], [-3.74, -3.84, 45.37], [-1.61, -2.6, 45.25], [-1.62, -5.06, 45.37], [-2.32, -3.83, 44.82], [-2.32, -1.36, 44.82], [-4.46, -2.6, 44.81], [-4.46, -0.13, 44.82], [-2.32, -1.36, 43.25], [-2.32, -3.83, 43.25], [-4.46, -0.13, 43.25], [-4.46, -2.6, 43.25], [-5.17, -1.36, 42.72], [-5.17, -3.83, 42.72], [-3.03, -2.6, 42.72], [-3.03, -5.06, 42.72], [-5.17, -3.83, 41.16], [-5.17, -1.36, 41.16], [-3.03, -5.06, 41.16], [-3.03, -2.6, 41.16], [-3.75, -1.36, 40.63], [-3.75, -3.83, 40.63], [-1.61, -2.6, 40.63], [-1.61, -5.06, 40.63], [-3.75, -3.83, 39.07], [-3.75, -1.36, 39.07], [-1.61, -5.06, 39.07], [-1.61, -2.6, 39.07], [-2.32, -1.36, 38.54], [-2.32, -3.83, 38.54], [-4.46, -0.13, 38.54], [-4.46, -2.6, 38.54], [-2.32, -3.83, 36.97], [-2.32, -1.36, 36.97], [-4.46, -2.6, 36.97], [-4.46, -0.13, 36.97], [-5.17, -3.83, 36.45], [-5.17, -1.36, 36.45], [-3.03, -5.06, 36.45], [-3.03, -2.6, 36.45], [-5.17, -1.36, 34.88], [-0.9, -6.3, 34.88], [-3.03, -2.6, 34.88], [-3.03, -0.13, 34.88], [-3.75, -3.83, 34.35], [-3.75, -1.36, 34.35], [-1.61, -5.06, 34.35], [-1.61, -2.6, 34.35], [-3.73, -1.34, 32.81], [-3.74, -3.86, 32.81], [-1.61, -2.6, 32.77], [-1.64, -5.07, 32.81], [-2.32, -3.83, 32.24], [-2.32, -1.37, 32.23], [-4.46, -2.6, 32.37], [-4.46, -0.13, 32.24], [-2.34, -1.32, 30.54], [-2.35, -3.87, 30.57], [-4.41, -0.13, 30.57], [-4.45, -2.59, 30.96], [-5.14, -1.42, 30.11], [-0.86, -6.24, 30.13], [-3.1, -2.6, 30.12], [-3.04, -0.13, 30.12], [-4.49, -2.61, 29.38]], "relaxed_positions_A": [[-2.17, -3.72, 6.62], [-4.25, -4.92, 8.43], [-2.17, -1.25, 8.35], [0.02, -2.46, 9.88], [-4.29, -2.48, 9.98], [-2.11, -3.68, 11.47], [-0.03, -0.02, 11.47], [-2.14, -1.23, 13.52], [-4.27, -4.93, 13.52], [-4.27, -2.47, 15.62], [0.0, -2.47, 15.62], [0.0, 0.0, 17.15], [-2.14, -3.7, 17.15], [-2.14, -1.23, 18.69], [-4.27, -4.93, 18.69], [0.0, -2.47, 20.78], [-4.27, -2.47, 20.78], [-2.25, -3.7, 22.9], [0.08, 0.06, 22.93], [-4.31, -4.94, 24.63], [-2.02, -1.16, 24.24], [-0.08, -2.45, 25.76], [-4.75, -2.77, 26.97], [-2.02, -3.6, 27.63], [-4.31, -0.02, 6.62], [-6.38, -1.22, 8.43], [-0.04, -4.95, 8.35], [2.15, -6.16, 9.88], [-2.16, -6.18, 9.98], [0.03, -7.38, 11.47], [2.11, -3.72, 11.47], [0.0, -4.93, 13.52], [-6.41, -1.23, 13.52], [-2.14, -6.17, 15.62], [2.14, -6.17, 15.62], [2.14, -3.7, 17.15], [-4.27, 0.0, 17.15], [0.0, -4.93, 18.69], [-6.41, -1.23, 18.69], [2.14, -6.17, 20.78], [-2.14, -6.17, 20.78], [-4.33, -0.07, 22.89], [2.23, -3.64, 22.96], [-6.45, -1.23, 24.6], [0.0, -4.92, 24.32], [2.08, -6.23, 25.77], [-2.1, -6.12, 25.89], [-4.2, 0.03, 27.59], [-0.88, -3.89, 46.97], [-0.88, -6.28, 46.97], [1.2, -5.09, 46.97], [0.52, -6.3, 46.77], [0.52, -3.87, 46.77], [-1.59, -0.16, 46.76], [2.66, -5.09, 46.85], [0.53, -3.85, 45.2], [0.53, -6.33, 45.2], [2.66, -5.09, 45.08], [-1.62, -0.15, 45.2], [1.95, -6.32, 44.65], [1.95, -3.85, 44.65], [-0.19, -5.09, 44.64], [-0.18, -2.62, 44.65], [1.95, -3.85, 43.08], [1.95, -6.32, 43.08], [-0.19, -2.62, 43.08], [-0.19, -5.09, 43.08], [-0.9, -3.85, 42.55], [-0.9, -6.32, 42.55], [1.24, -5.09, 42.55], [-3.03, -0.15, 42.55], [-0.9, -6.32, 40.99], [-0.9, -3.85, 40.99], [-3.03, -0.15, 40.99], [1.24, -5.09, 40.99], [0.53, -3.85, 40.46], [0.53, -6.32, 40.46], [2.66, -5.09, 40.46], [-1.61, -0.15, 40.46], [0.53, -6.32, 38.9], [0.53, -3.85, 38.9], [-1.61, -0.15, 38.9], [2.66, -5.09, 38.9], [1.95, -3.85, 38.37], [1.95, -6.32, 38.37], [-0.19, -2.62, 38.37], [-0.19, -5.09, 38.37], [1.95, -6.32, 36.81], [1.95, -3.85, 36.81], [-0.19, -5.09, 36.81], [-0.19, -2.62, 36.81], [-0.9, -6.32, 36.28], [-0.9, -3.85, 36.28], [-3.03, -0.15, 36.28], [1.24, -5.09, 36.28], [-0.9, -3.85, 34.71], [-0.9, -1.39, 34.71], [1.24, -5.09, 34.71], [1.24, -2.62, 34.71], [0.53, -6.32, 34.19], [0.53, -3.85, 34.19], [-1.61, -0.15, 34.19], [2.66, -5.09, 34.19], [0.56, -3.83, 32.63], [0.54, -6.35, 32.63], [2.67, -5.09, 32.58], [-1.64, -0.16, 32.63], [1.96, -6.32, 32.06], [1.96, -3.86, 32.06], [-0.19, -5.09, 32.21], [-0.18, -2.62, 32.07], [1.93, -3.8, 30.36], [1.93, -6.37, 30.38], [-0.12, -2.62, 30.38], [-0.2, -5.1, 30.81], [-0.86, -3.92, 29.99], [-0.85, -1.33, 29.94], [1.17, -5.09, 29.96], [1.24, -2.62, 29.92], [-0.15, -5.06, 29.25], [3.4, -6.36, 46.97], [-0.88, -1.35, 46.97], [-7.35, -0.15, 46.97], [0.52, -1.37, 46.77], [-3.75, -6.33, 46.77], [-5.86, -2.62, 46.76], [-5.88, -0.16, 46.85], [-3.74, -6.31, 45.2], [0.53, -1.4, 45.2], [-5.88, -0.15, 45.08], [-5.89, -2.62, 45.2], [-6.6, -1.39, 44.65], [-2.32, -6.32, 44.65], [-0.19, -0.15, 44.64], [-4.46, -5.09, 44.65], [-2.32, -6.32, 43.08], [-6.59, -1.39, 43.08], [-4.46, -5.09, 43.08], [-0.19, -0.15, 43.08], [3.37, -6.32, 42.55], [-0.9, -1.39, 42.55], [-7.31, -0.15, 42.55], [1.24, -2.62, 42.55], [-0.9, -1.39, 40.99], [3.37, -6.32, 40.99], [1.24, -2.62, 40.99], [-7.31, -0.15, 40.99], [-3.75, -6.32, 40.46], [0.53, -1.39, 40.46], [-5.88, -0.15, 40.46], [-5.88, -2.62, 40.46], [0.53, -1.39, 38.9], [-3.75, -6.32, 38.9], [-5.88, -2.62, 38.9], [-5.88, -0.15, 38.9], [-2.32, -6.32, 38.37], [-6.59, -1.39, 38.37], [-4.46, -5.09, 38.37], [-0.19, -0.15, 38.37], [-6.59, -1.39, 36.81], [-2.32, -6.32, 36.81], [-0.19, -0.15, 36.81], [-4.46, -5.09, 36.81], [-0.9, -1.39, 36.28], [3.37, -6.32, 36.28], [1.24, -2.62, 36.28], [-7.31, -0.15, 36.28], [3.37, -6.32, 34.71], [-5.17, -3.85, 34.71], [-7.31, -0.15, 34.71], [-3.03, -5.09, 34.71], [0.53, -1.39, 34.19], [-3.75, -6.32, 34.19], [-5.88, -2.62, 34.19], [-5.88, -0.15, 34.19], [-3.74, -6.29, 32.62], [0.55, -1.42, 32.63], [-5.88, -0.16, 32.58], [-5.9, -2.61, 32.6], [-6.6, -1.38, 32.06], [-2.32, -6.32, 32.06], [-0.18, -0.16, 32.2], [-4.46, -5.08, 32.05], [-2.35, -6.26, 30.36], [-6.61, -1.44, 30.35], [-4.41, -5.07, 30.34], [-0.18, -0.16, 30.8], [3.42, -6.39, 29.94], [-5.14, -3.79, 29.93], [-7.37, -0.15, 29.94], [-3.03, -5.08, 29.9], [-0.18, -0.16, 29.24], [-5.15, -1.43, 46.97], [-5.15, -3.82, 46.97], [-3.08, -2.62, 46.97], [-3.76, -3.84, 46.77], [-3.75, -1.4, 46.77], [-1.59, -5.09, 46.76], [-1.61, -2.62, 46.85], [-3.74, -1.38, 45.2], [-3.74, -3.86, 45.2], [-1.61, -2.62, 45.08], [-1.62, -5.09, 45.2], [-2.32, -3.86, 44.65], [-2.32, -1.39, 44.65], [-4.46, -2.62, 44.64], [-4.46, -0.15, 44.65], [-2.32, -1.39, 43.08], [-2.32, -3.85, 43.08], [-4.46, -0.15, 43.08], [-4.46, -2.62, 43.08], [-5.17, -1.39, 42.55], [-5.17, -3.85, 42.55], [-3.03, -2.62, 42.55], [-3.03, -5.09, 42.55], [-5.17, -3.85, 40.99], [-5.17, -1.39, 40.99], [-3.03, -5.09, 40.99], [-3.03, -2.62, 40.99], [-3.75, -1.39, 40.46], [-3.75, -3.85, 40.46], [-1.61, -2.62, 40.46], [-1.61, -5.09, 40.46], [-3.75, -3.85, 38.9], [-3.75, -1.39, 38.9], [-1.61, -5.09, 38.9], [-1.61, -2.62, 38.9], [-2.32, -1.39, 38.37], [-2.32, -3.85, 38.37], [-4.46, -0.15, 38.37], [-4.46, -2.62, 38.37], [-2.32, -3.85, 36.81], [-2.32, -1.39, 36.81], [-4.46, -2.62, 36.81], [-4.46, -0.15, 36.81], [-5.17, -3.85, 36.28], [-5.17, -1.39, 36.28], [-3.03, -5.09, 36.28], [-3.03, -2.62, 36.28], [-5.17, -1.39, 34.71], [-0.9, -6.32, 34.71], [-3.03, -2.62, 34.71], [-3.03, -0.15, 34.71], [-3.75, -3.85, 34.19], [-3.75, -1.39, 34.19], [-1.61, -5.09, 34.19], [-1.61, -2.62, 34.19], [-3.74, -1.38, 32.61], [-3.74, -3.87, 32.61], [-1.61, -2.62, 32.58], [-1.64, -5.09, 32.63], [-2.32, -3.85, 32.06], [-2.32, -1.39, 32.07], [-4.45, -2.62, 32.15], [-4.46, -0.16, 32.06], [-2.35, -1.36, 30.36], [-2.36, -3.89, 30.41], [-4.41, -0.17, 30.4], [-4.44, -2.63, 30.69], [-5.14, -1.46, 29.93], [-0.85, -6.25, 29.97], [-3.11, -2.63, 29.94], [-3.03, -0.16, 29.93], [-4.6, -2.67, 28.96]], "largest_force_eV_per_A": 0.3}, "notes_on_the_results": {"warnings": ["The slab of KLaS₂ carries a field, by which its levels are put 0.36 eV lower at the interface than in its middle. The values are less sure for that.", "KLaS₂'s bare levels, and so the dipole, are those of its partly filled plane, and may be far from a real surface's. So may the line-up, where the crystals hardly bond.", "The slab of BN carries a field, by which its levels are put 0.77 eV higher at the interface than in its middle. The values are less sure for that.", "Alone, the slab of BN has states deep in its gap, as a face that isn't fully reconstructed does. Its bare levels, the dipole and the work may therefore be far from a real surface's, and so may the line-up where the crystals hardly bond.", "The joined cell has next to no gap in r²SCAN, so the offsets depend on how the states there are filled.", "The joined cell has rearranged, moving an atom of B in BN by 1.6 Å, and another search could end elsewhere.", "Alone, the slab of BN has rearranged, moving an atom of B by 1.6 Å, much as in the joined cell. Its bare levels are that slab's, and the work is measured against it.", "Relaxation hadn't settled in the joined cell (0.30 eV/Å)."]}, "run_times": ["structure search with the learned potential PET-MAD and D3 (264 atoms): 1,639 s on 16 vCPUs (AMD EPYC).", "r²SCAN+rVV10 potentials and edges of a bulk crystal in our DFT code, 2 runs (2 to 4 atoms): 5 to 7 s each on 16 vCPUs (AMD EPYC).", "HSE06 band edges of a bulk crystal in our DFT code, 2 runs (2 to 4 atoms): 6 to 8 s each on 16 vCPUs (AMD EPYC).", "r²SCAN+rVV10 relaxation of a slab in our DFT code (264 atoms): 4,361 s on 16 vCPUs (AMD EPYC).", "r²SCAN+rVV10 relaxation of a slab in our DFT code, 2 runs (264 atoms): 3,813 to 4,654 s each on 16 vCPUs (AMD EPYC).", "r²SCAN+rVV10 single point of a slab in our DFT code (264 atoms): 1,695 s on 16 vCPUs (AMD EPYC).", "r²SCAN+rVV10 relaxation of a slab in our DFT code, 4 runs (48 to 264 atoms): 42 to 801 s each on 16 vCPUs (AMD EPYC).", "r²SCAN+rVV10 single point of a slab in our DFT code, 4 runs (48 to 264 atoms): 46 to 405 s each on 16 vCPUs (AMD EPYC)."]}